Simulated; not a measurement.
{"property": "energy of a planar fault", "host": "Mo", "host_structure": "bcc", "fault": "coherent twin boundary on (1 1 2)", "condition": "−2% of biaxial strain", "series": ["The coherent twin boundary on (1 1 2) in bcc Mo, by biaxial strain"], "definition": "The energy is the excess over the perfect crystal, for each unit of the fault's area. The crystal is mirrored across the boundary. The strain lies in the fault's plane, and the crystal is free along the normal.", "method": "r²SCAN, with plane waves and PAW, in a periodic cell of 28 atoms with no vacuum, and two boundaries in its 37 Å. Its structure was searched for in the unstrained neutral crystal. The learned potential PET-MAD relaxed 28 shaken starts, of which 20 covered the two sides' translations, and 4 in cells doubled in the plane. r²SCAN relaxed the ideal structure, the potential's lowest and a shake of the best, with the atoms and the cell's third vector free. No atom was added or removed. The best was then shaken and relaxed again with the biaxial strain, so a quite different form that this favours would be missed. The plane waves faded out smoothly about a cutoff of 450 eV, with Gaussian smearing of 0.2 eV, and energies are taken to zero width. It was relaxed on 15×10×1 k-points, and its energy is on 30×19×3. The DFT code's search for lower electronic states ran on each final structure, and included magnetic ones. PBEsol, RPBE and LDA repeated it as single points on r²SCAN's structures, at 300, 300 and 300 eV. The structures were scaled by 0.993 for PBEsol, 1.008 for RPBE and 0.988 for LDA, which brings the pure host to that functional's own volume. There is no spin–orbit coupling, and no vibration or temperature. Neighbours are listed out to 3.33 Å, or to 1.22 times the nearest one's distance if that is more.", "known_errors": "Boundaries of this sort haven't been checked against measurements. Cells half as long again moved 14 faults' energies by 1.2 mJ/m² (0.5%) on average, and at most by 9 (2.5%). A search with about three times the starts changed none of 19 boundaries drawn at random. A metal's expansion is an estimate, corrected by the finer mesh's stress and a guessed stiffness, and can differ by 0.05 Å from its relaxed structure's. The effect of strain or of carriers hasn't been checked against measurements.", "fault_energy_mJ_per_m2": {"r2SCAN": 593, "PBEsol": 539, "RPBE": 508, "LDA": 531}, "agreement": "The methods agree on the sign. They span 85, or 16% of their mean size.", "at_the_fault_r2SCAN": {"energy_for_each_cell_of_the_plane_meV": 432.1, "area_of_that_cell_ang2": 11.68, "on_the_coarser_mesh_mJ_per_m2": 621, "expansion_along_the_normal_ang": 0.08, "nearest_inequivalent_atoms": [{"element": "Mo", "height_ang": -5.28, "neighbours_ang": "2 Mo at 2.674, 2 Mo at 2.689, 2 Mo at 2.695, 1 Mo at 2.769, 1 Mo at 2.780, 4 Mo at 3.117, 2 Mo at 3.157", "bader_charge_e": 0.0}, {"element": "Mo", "height_ang": -3.98, "neighbours_ang": "2 Mo at 2.674, 2 Mo at 2.689, 2 Mo at 2.699, 1 Mo at 2.757, 1 Mo at 2.775, 2 Mo at 3.109, 2 Mo at 3.116, 1 Mo at 3.136, 1 Mo at 3.149", "bader_charge_e": 0.02}, {"element": "Mo", "height_ang": -2.67, "neighbours_ang": "4 Mo at 2.676, 2 Mo at 2.699, 1 Mo at 2.769, 1 Mo at 2.816, 2 Mo at 3.109, 2 Mo at 3.115, 1 Mo at 3.156, 1 Mo at 3.202", "bader_charge_e": 0.01}, {"element": "Mo", "height_ang": -1.38, "neighbours_ang": "4 Mo at 2.676, 2 Mo at 2.738, 2 Mo at 2.758, 2 Mo at 3.115, 2 Mo at 3.129, 1 Mo at 3.136", "bader_charge_e": -0.02}, {"element": "Mo", "height_ang": 0.0, "neighbours_ang": "2 Mo at 2.674, 4 Mo at 2.738, 2 Mo at 2.816, 4 Mo at 3.129, 2 Mo at 3.202", "bader_charge_e": 0.01}]}, "perfect_crystal_r2SCAN": {"space_group": "Im-3m (229)", "unstrained_cell_to_which_the_indices_refer": {"a_ang": 3.151, "b_ang": 3.151, "c_ang": 3.151, "alpha": 90.0, "beta": 90.0, "gamma": 90.0}, "bulk_modulus_at_fixed_shape_and_sites_GPa": 272, "stress_xx_yy_zz_GPa_tension_positive": [-9.3, -9.5, 0.0], "atoms": [{"element": "Mo", "neighbours_ang": "2 Mo at 2.674, 4 Mo at 2.695, 2 Mo at 2.777, 4 Mo at 3.115, 2 Mo at 3.159", "bader_charge_e": 0.0}]}, "structure_r2SCAN": {"space_group": "Pmma (51)", "cell_ang": [[2.674, 0.0, 0.0], [0.0, 4.367, 0.0], [0.0, 0.0, 36.881]], "atoms_ang": ["Mo 1.779 -0.002 -0.063", "Mo 0.899 2.182 1.250", "Mo 0.018 -0.002 2.562", "Mo 1.815 2.182 3.875", "Mo 0.941 -0.002 5.179", "Mo 0.049 2.182 6.490", "Mo 1.859 -0.002 7.778", "Mo 0.951 2.182 9.157", "Mo 1.859 -0.002 10.537", "Mo 0.049 2.182 11.824", "Mo 0.941 -0.002 13.136", "Mo 1.815 2.182 14.440", "Mo 0.018 -0.002 15.753", "Mo 0.899 2.182 17.064", "Mo 1.779 -0.002 18.377", "Mo -0.015 2.182 19.691", "Mo 0.866 -0.002 21.002", "Mo 1.743 2.182 22.315", "Mo -0.057 -0.002 23.619", "Mo 0.835 2.182 24.931", "Mo 1.699 -0.002 26.218", "Mo -0.067 2.182 27.598", "Mo 1.699 -0.002 28.977", "Mo 0.835 2.182 30.265", "Mo -0.057 -0.002 31.576", "Mo 1.743 2.182 32.880", "Mo 0.866 -0.002 34.193", "Mo -0.015 2.182 35.505"]}, "run_times": ["r²SCAN relaxation of the perfect crystal, in the DFT code (1 atoms): 13 s on 8 vCPUs (AMD EPYC).", "a search of a boundary's structures on the learned potential PET-MAD (28 atoms): 36 s on 16 vCPUs (Intel Xeon).", "r²SCAN relaxation of a fault, with single points of it and of the perfect crystal, in the DFT code, in which at least one calculation stopped for want of memory (28 atoms): 1,728 s on 16 vCPUs (AMD EPYC).", "r²SCAN relaxation of a fault under its strain or carriers, with single points of it and of the perfect crystal, in the DFT code (28 atoms): 960 s on 16 vCPUs (AMD EPYC).", "PBEsol search for the perfect crystal's volume, in the DFT code (1 atoms): 5 s on 8 vCPUs (AMD EPYC).", "PBEsol single points on r²SCAN's structures, in the DFT code (28 atoms): 302 s on 16 vCPUs (AMD EPYC).", "RPBE search for the perfect crystal's volume, in the DFT code (1 atoms): 6 s on 8 vCPUs (AMD EPYC).", "RPBE single points on r²SCAN's structures, in the DFT code (28 atoms): 525 s on 16 vCPUs (Intel Xeon).", "LDA search for the perfect crystal's volume, in the DFT code (1 atoms): 5 s on 8 vCPUs (AMD EPYC).", "LDA single points on r²SCAN's structures, in the DFT code (28 atoms): 241 s on 16 vCPUs (AMD EPYC)."]}